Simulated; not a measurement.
{"material": "PtCd", "structure_type": "space group P4/mmm", "space_group": "P4/mmm (123)", "method": "Plane-wave PAW DFT, on a perfect, fully ordered crystal. r²SCAN, PBEsol and RPBE each relaxed it at 0 K within its space group, and searched its primitive cell for a lower electronic or magnetic state. Each keeps its own lattice. The main method is r²SCAN, whose lattice and moments any further method takes, with no such search. Spin–orbit coupling is left out unless it's named. The values are thermal means at 295 K over the interpolated bands' Fermi surface, of both spins. ρλ is the resistivity times the mean free path if every state has the same path, and at equal specularity and reflection a lower one usually means that walls and grain boundaries cost less. Its mean is that of the mean conductivity. The ballistic conductance is per area of the named plane. Sheets are counted in the double-zone scheme where the space group sticks bands together. These values have no lab check of their own.", "conventional_cell_by_method": {"r²SCAN": {"a_A": 2.9768, "c_A": 3.8414}, "PBEsol": {"a_A": 2.9443, "c_A": 3.8372}, "RPBE": {"a_A": 3.0312, "c_A": 3.9171}}, "primitive_cell_in_r²SCAN": {"vectors_A": [[2.9768, 0.0, 0.0], [0.0, 2.9768, 0.0], [0.0, 0.0, 3.8414]], "fractional_sites": [["Pt", 0.0, 0.0, 0.0], ["Cd", 0.5, 0.5, 0.5]]}, "by_method": {"r²SCAN": {"rho_lambda_1e-16_ohm_m2": {"along a": 12.6, "along c": 9.33, "mean": 11.3}, "ballistic_conductance_1e15_S_m2": {"(001)": 0.765, "(100)": 0.656, "(110)": 0.599, "(101)": 0.668, "(111)": 0.64, "mean over all planes": 0.664}, "area_of_both_spins_per_A2": 27.1, "mean_speed_1e5_m_s": 12.2, "states_per_eV_and_atom": 0.261}, "PBEsol": {"rho_lambda_1e-16_ohm_m2": {"along a": 12.3, "along c": 8.87, "mean": 10.9}, "ballistic_conductance_1e15_S_m2": {"(001)": 0.8, "(100)": 0.678, "(110)": 0.621, "(101)": 0.691, "(111)": 0.664, "mean over all planes": 0.69}, "area_of_both_spins_per_A2": 28.1, "mean_speed_1e5_m_s": 11.4, "states_per_eV_and_atom": 0.275}, "RPBE": {"rho_lambda_1e-16_ohm_m2": {"along a": 13.3, "along c": 9.68, "mean": 11.8}, "ballistic_conductance_1e15_S_m2": {"(001)": 0.736, "(100)": 0.626, "(110)": 0.568, "(101)": 0.638, "(111)": 0.611, "mean over all planes": 0.634}, "area_of_both_spins_per_A2": 25.9, "mean_speed_1e5_m_s": 11.2, "states_per_eV_and_atom": 0.289}, "r²SCAN with spin–orbit coupling": {"rho_lambda_1e-16_ohm_m2": {"along a": 13.1, "along c": 9.66, "mean": 11.7}, "ballistic_conductance_1e15_S_m2": {"(001)": 0.735, "(100)": 0.633, "(110)": 0.573, "(101)": 0.644, "(111)": 0.615, "mean over all planes": 0.639}, "area_of_both_spins_per_A2": 26.1, "mean_speed_1e5_m_s": 11.4, "states_per_eV_and_atom": 0.265}, "LAK": {"rho_lambda_1e-16_ohm_m2": {"along a": 12.5, "along c": 9.49, "mean": 11.3}, "ballistic_conductance_1e15_S_m2": {"(001)": 0.753, "(100)": 0.659, "(110)": 0.604, "(101)": 0.67, "(111)": 0.644, "mean over all planes": 0.665}, "area_of_both_spins_per_A2": 27.1, "mean_speed_1e5_m_s": 12.5, "states_per_eV_and_atom": 0.256}, "TASK": {"rho_lambda_1e-16_ohm_m2": {"along a": 12.7, "along c": 9.56, "mean": 11.4}, "ballistic_conductance_1e15_S_m2": {"(001)": 0.748, "(100)": 0.651, "(110)": 0.593, "(101)": 0.661, "(111)": 0.634, "mean over all planes": 0.656}, "area_of_both_spins_per_A2": 26.7, "mean_speed_1e5_m_s": 13.2, "states_per_eV_and_atom": 0.241}, "HSE06": {"rho_lambda_1e-16_ohm_m2": {"along a": 14.0, "along c": 9.08, "mean": 11.8}, "ballistic_conductance_1e15_S_m2": {"(001)": 0.774, "(100)": 0.613, "(110)": 0.548, "(101)": 0.638, "(111)": 0.602, "mean over all planes": 0.633}, "area_of_both_spins_per_A2": 25.8, "mean_speed_1e5_m_s": 14.2, "states_per_eV_and_atom": 0.204}}, "mean_rho_lambda": {"range_across_methods_as_percent_of_their_mean": 8.5, "over_copper's_in_the_same_functional": {"r²SCAN": 1.72, "PBEsol": 1.67, "RPBE": 1.71, "r²SCAN with spin–orbit coupling": 1.78, "LAK": 1.71, "TASK": 1.74, "HSE06": 1.8}}, "sheets_in_r²SCAN_at_0_K_with_at_least_1_percent_of_the_area": [{"copies": 1, "form": "open", "percent_of_the_area": 47.0, "mean_speed_1e5_m_s": 12.6}, {"copies": 1, "form": "open", "percent_of_the_area": 47.0, "mean_speed_1e5_m_s": 12.6}, {"copies": 1, "form": "open", "percent_of_the_area": 5.6, "mean_speed_1e5_m_s": 3.7}], "percent_of_the_projected_states_within_0.1_eV_of_the_Fermi_level_in_r²SCAN": {"Pt s": 13, "Pt p": 12, "Pt d": 45, "Cd s": 15, "Cd p": 12, "Cd d": 2}, "run_times": ["r²SCAN relaxation of the crystal, with a search for lower electronic states, in the DFT code (2 atoms): 31 s on 32 vCPUs (AMD EPYC).", "PBEsol relaxation of the crystal, with a search for lower electronic states, in the DFT code (2 atoms): 51 s on 32 vCPUs (AMD EPYC 9755).", "RPBE relaxation of the crystal, with a search for lower electronic states, in the DFT code (2 atoms): 26 s on 32 vCPUs (Intel Xeon).", "r²SCAN Fermi surface, in the DFT code (2 atoms): 15 s on 16 vCPUs (Intel Xeon 6975P-C).", "PBEsol Fermi surface, in the DFT code (2 atoms): 9 s on 16 vCPUs (Intel Xeon).", "RPBE Fermi surface, in the DFT code (2 atoms): 6 s on 16 vCPUs (Intel Xeon 6975P-C).", "r²SCAN with spin–orbit coupling Fermi surface, in the DFT code (2 atoms): 23 s on 16 vCPUs (Intel Xeon 6975P-C).", "LAK Fermi surface, in the DFT code (2 atoms): 15 s on 16 vCPUs (Intel Xeon).", "TASK Fermi surface, in the DFT code (2 atoms): 11 s on 16 vCPUs (Intel Xeon).", "HSE06 Fermi surface, in the DFT code (2 atoms): 16 s on 16 vCPUs (Intel Xeon)."]}